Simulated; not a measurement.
{"formula": "Sr8AlRh3O16", "space_group": "I-42m", "property": "magnetic ground state among collinear orders", "method": {"name": "r²SCAN", "program": "dft", "known_error": "On oxides and halides that come out as metals without a U in our tests, it told rightly whether a magnet has a net moment or is an antiferromagnet in 25 of 44, and gave moments to 32 of 38 that have no magnetic order. Its competing phases and elements may have used one too. Put on one zero, their energies agreed within 0.13 meV per atom in nine of ten, but about one magnetic run in fifty ended in another state."}, "notes": ["The moments are spins alone, and a site's is that within a sphere whose radius is about 0.4 of its atom's shortest bond. That holds only a third to three quarters of a 4d or 5d ion's spin.", "A label such as Rh1 counts that element's sites, in the structure's order.", "Without a U, r²SCAN can turn an insulating oxide or halide with moments into a metal.", "r²SCAN can give a metal moments that are too large, or that the real one lacks, and can choose the wrong order."], "caution": "Some of these results are doubtful; see the notes after them.", "values": {"magnetic_order": "antiferromagnetic", "kind_of_order_is_decided_in_this_method": false, "net_moment_μB_per_formula_unit": 0.0, "site_moments_μB": {"Rh1": [0.78, -0.78], "Rh2": [0.55, -0.55], "O1": [0.08, -0.08], "O2": [0.07, -0.07], "O4": [0.15, -0.15], "O5": [0.17, -0.17, 0.1, -0.1]}, "list_of_orders": [{"order": "parallel spins", "energy_meV_per_magnetic_atom": 0}, {"order": "the ground state's order (spins opposed in none of the Rh2–Rh2 pairs at 3.85 Å and half of the Rh1–Rh2 pairs at 6.91 Å)", "energy_meV_per_magnetic_atom": 1.6}, {"order": "spins opposed in none of the Rh2–Rh2 pairs at 3.85 Å and all of the Rh1–Rh2 pairs at 6.91 Å", "energy_meV_per_magnetic_atom": 4.0}]}, "structure": {"cell": {"a": 5.439, "c": 25.422}, "sites": [["Sr", "4e", 0, 0, 0.1731], ["Sr", "4e", 0, 0, 0.3247], ["Sr", "8h", 0, 0.5, 0.0706], ["Al", "2a", 0, 0, 0], ["Rh", "2b", 0, 0, 0.5], ["Rh", "4d", 0, 0.5, 0.25], ["O", "4e", 0, 0, 0.0757], ["O", "4e", 0, 0, 0.4212], ["O", "8h", 0, 0.5, 0.169], ["O", "8i", 0.2013, 0.2013, 0.2495], ["O", "8i", 0.2471, 0.2471, 0]], "relaxed_in": "r²SCAN", "starting_structure": "a guess, made by putting other elements into another crystal's structure, and relaxing or resizing it with learned potentials"}, "ground_state": {"method": "r²SCAN", "program": "dft", "energy_above_hull_meV_per_atom": 0}, "notes_on_the_results": {"notes": ["By their coarse meshes of k-points, the list's energies can be several meV off.", "The magnetic order is undecided, since the lowest states are too close to rank with confidence. One of them has a net moment of 4.0 μB per formula unit, and the values are for another. Spins are parallel out to 5.44 Å, and opposed in half of the Rh1–Rh2 pairs at 6.91 Å and in none of the Rh1–Rh1 pairs at 7.69 Å. The spins form (001) layers 6.4 Å apart, two up and two down. The pairs that O bridges at over 140° are Rh–O–Rh at 3.85 Å (158°), all parallel.", "This is the lowest state found from 13 collinear starts. The list's distances and energies, per Rh, are from rougher runs with fewer k-points, on the structure relaxed from parallel spins. With the two compared states relaxed and with the full k-points, this state lies 1.7 meV per Rh below parallel spins. The list leaves out further states, from +15.9 up.", "In its magnetic order, a distortion strains the crystal by up to 0.3% and shifts atoms by up to 0.01 Å, which is averaged out in the structure that is given. Before that averaging, Rh1 has 6 O (2 at 1.93, 2 at 1.96 and 2 at 2.00 Å).", "The ground state leaves out spin–orbit coupling, which is strong on Rh, and can change or remove the moments, and with them the order and any gap."]}}